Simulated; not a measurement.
{"formula": "Rb2KAt3", "space_group": "P-3m1", "property": "relaxed structure and formation energy", "method": {"name": "r²SCAN+rVV10", "program": "our DFT code", "known_error": "On compounds with a large volume per atom in our tests, it missed measured formation enthalpies by 0.06 eV per atom and volumes by 1.7% on average."}, "notes": ["A learned potential took the relaxation's first steps, and DFT finished it. No distortion of lower symmetry was looked for, except any that an order of spins or orbitals brings, so the crystal may be unstable against one.", "The values with spin–orbit coupling rest on a further run, with no atom moved. All the others leave it out. In our tests on six compounds, our DFT code and VASP differed by 0.01 eV per atom on average in the coupling's effect on the formation energy.", "The hull is built from a list of measured and predicted phases of these elements, in the same method. Most of those were relaxed by a learned potential and then loosely by DFT, which in a few left the potential's cell as it was.", "A label such as At1 counts that element's sites, in the structure's order.", "The formation energy is relative to bcc Rb, bcc K and solid At₂ (a calculated form, as the solid has never been made).", "Our list of phases has no other structure of this formula, so none was compared.", "Nearly all the compounds of At from which the hull is built are copies of like elements' compounds, so a missing competing phase is likelier than usual.", "Spin–orbit coupling, left out unless a result names it, is strong in At. In our r²SCAN tests it raised four astatides' formation energies by 0.2 eV per At atom, lowered KAtF₄'s by as much, and narrowed the astatides' gaps by up to 0.9 eV.", "Astatine has no stable isotope, so this crystal is radioactive.", "The gap in r²SCAN+rVV10 is typically 20 to 30% too narrow, by our tests.", "With spin–orbit coupling a gap in r²SCAN+rVV10 is usually too narrow, so it needn't be nearer the real one than the gap without."], "values": {"formation_energy_eV_per_atom": -1.506, "energy_above_hull_meV_per_atom": 1, "band_gap_eV": 3.53, "gap_is_direct": true, "least_direct_gap_eV": 3.53, "density_g_per_cm3": 4.64, "volume_Å3_per_atom": 50.1, "magnetic_order": "none", "formation_energy_with_spin_orbit_eV_per_atom": -1.392, "band_gap_with_spin_orbit_eV": 2.7, "least_direct_gap_with_spin_orbit_eV": 2.7, "dimensions_of_bonding": 3, "is_polar": false, "nearest_neighbours_Å": {"K–At": 3.61, "Rb–At": 3.72}, "neighbours": {"Rb": "6 At (3 at 3.72 and 3 at 3.73 Å) [RbAt₆ octahedron]", "K": "6 At at 3.61 Å [KAt₆ octahedron]", "At1": "6 Rb at 3.72 Å", "At2": "3 K at 3.61 Å and 3 Rb at 3.73 Å"}, "lowest_mixture_of_other_formulas": [{"formula": "RbK2At3", "space_group": "P-3m1", "share_of_atoms": 0.5, "formation_energy_eV_per_atom": -1.498, "structure_is_by_analogy": true}, {"formula": "RbAt", "space_group": "Pm-3m", "share_of_atoms": 0.5, "formation_energy_eV_per_atom": -1.516, "structure_is_by_analogy": true}], "energy_above_that_mixture_meV_per_atom": 1}, "structure": {"cell": {"a": 5.209, "c": 12.79}, "sites": [["Rb", "2d", "1/3", "2/3", 0.3284], ["K", "1a", 0, 0, 0], ["At", "1b", 0, 0, 0.5], ["At", "2d", "1/3", "2/3", 0.8435]], "relaxed_in": "r²SCAN+rVV10", "before_relaxation": {"source": "a guess, made by putting other elements into another crystal's structure, with its cell estimated from like compounds, by learned potentials and a fit to DFT's volumes", "space_group": "P-3m1", "cell": {"a": 5.315, "c": 13.006}, "sites": [["Rb", "2d", "1/3", "2/3", 0.3269], ["K", "1a", 0, 0, 0], ["At", "1b", 0, 0, 0.5], ["At", "2d", "1/3", "2/3", 0.847]]}}, "notes_on_the_results": {"notes": ["The relaxed crystal is itself among the listed phases, one built by analogy with a form of Rb₂KI₃.", "No moments survive from a start with parallel spins.", "The band gap is direct, at Γ."]}, "run_times": {"relaxation_and_ground_state": ["The learned potential PET-MAD, first guess at the structure, which DFT may not use (6 atoms): 10 s on 4 vCPUs (AMD EPYC).", "Our DFT code, r²SCAN+rVV10 single point, 2 runs (6 atoms, 36 k-points): 15 s and 16 s (spin-polarised) on 4 vCPUs.", "Our DFT code, r²SCAN+rVV10 relaxation (6 atoms, 36 k-points, 16 steps): 95 s on 4 vCPUs (AMD EPYC).", "Our DFT code, r²SCAN+rVV10 relaxation (6 atoms, 144 k-points, 3 steps): 11 s on 16 vCPUs (AMD EPYC).", "Our DFT code, r²SCAN+rVV10 single point with band energies, 2 runs (6 atoms, 36 k-points): 14 s (bands at 3 k-points) and 25 s (bands at 51 k-points) on 4 vCPUs (Intel Xeon).", "Our DFT code, r²SCAN+rVV10+SOC single point with band energies, 2 runs (6 atoms, 36 k-points): 14 s (bands at 7 k-points) and 78 s (with a search for the band edges over many further k-points) on 16 vCPUs.", "Together these used 39 vCPU-minutes."]}}